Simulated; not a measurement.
{"formula": "Li3CmS3", "space_group": "R-3", "property": "orbital make-up of the electronic states", "method": {"name": "r²SCAN, with Löwdin's projections of the states", "program": "our DFT code", "known_error": "In our tests on 61 crystals, our DFT code and VASP agreed within 0.05 eV on a centre and 1 point on a share nine times in ten, but another choice of orbitals often changes a share by 10 to 60% of itself, and typically moves a centre by 0.1 eV, or by 0.3 for an early metal's d and 0.7 for a metal's p."}, "notes": ["Our DFT code projects the states on free atoms' orbitals, made orthogonal by Löwdin's method, and our own script averages over energy, so counts and shares are approximate.", "A shell's centre is the mean energy of the middle 80% of its filled states, over all its element's atoms, and its marks are the means around their 10% and 90% points. Its count includes its share of the bonds, so a formally empty shell has one too.", "Energies are from the valence-band top, and states are counted down to −12 eV, or −17 for Cm 6d and S 3p. A shell may have gaps between its marks, so its centre is a mean and needn't be a level. Weight in a distant band can pull a mark far out, and the centre too.", "In reality the 5f states of Cm are much changed by spin–orbit coupling and by correlation, which are left out, so their figures are only a rough guide.", "The shares of the highest filled and the lowest empty state are means over any states that are degenerate with them. Those within 0.3 eV can differ, since a flatter band nearby can outweigh that state.", "The rest of the states lies in shells that aren't named, such as most elements' outer s, or in no orbital, as between the atoms. Most metals' empty p shells aren't projected on, so their neighbours' counts and shares take in part of that weight.", "The d shell of Cm is wide enough to take in part of the neighbours' states, so its weight in the filled states can be too high.", "The remaining notes are on the crystal's structure and ground state.", "Nearly all the compounds of Cm from which the hull is built are copies of like elements' compounds, so a missing competing phase is likelier than usual.", "The gap in r²SCAN is typically 20 to 30% too narrow, by our tests.", "With spin–orbit coupling a gap in r²SCAN is usually too narrow, so it needn't be nearer the real one than the gap without.", "r²SCAN can choose the wrong magnetic order, or give one to a crystal that really has none."], "structure": {"cell": {"a": 7.04, "c": 19.613}, "sites": [["Li", "18f", 0.0101, 0.3062, 0.1223], ["Cm", "6c", 0, 0, 0.3335], ["S", "18f", 0.0041, 0.3641, 0.915]], "relaxed_in": "r²SCAN", "starting_structure": "a guess, made by putting other elements into another crystal's structure, with its cell estimated from like compounds, by learned potentials and a fit to DFT's volumes"}, "values": {"filled_shells": {"Cm 6d": {"electrons_per_atom": 1.9, "centre_eV": null, "lower_mark_eV": null, "upper_mark_eV": -1.1}, "Cm 5f": {"electrons_per_atom": 7.2, "centre_eV": -1.89, "lower_mark_eV": -2.3, "upper_mark_eV": -0.9}, "S 3p": {"electrons_per_atom": 5.0, "centre_eV": -1.55, "lower_mark_eV": -2.7, "upper_mark_eV": -0.4}}, "shares_within_0.3_eV_of_the_valence_band_top_percent": {"S 3p": 81, "Cm 5f": 15, "Cm 6d": 1, "the rest": 2}, "shares_within_0.3_eV_of_the_conduction_band_bottom_percent": {"Cm 5f": 80, "Cm 6d": 13, "S 3p": 2, "the rest": 5}, "shares_of_the_highest_filled_state_percent": {"S 3p": 82, "Cm 5f": 16, "the rest": 1}, "shares_of_the_lowest_empty_state_percent": {"Cm 5f": 69, "Cm 6d": 21, "S 3p": 3, "the rest": 7}}, "ground_state": {"method": "r²SCAN", "program": "our DFT code", "energy_above_hull_meV_per_atom": 12, "magnetic_order": "antiferromagnetic"}, "notes_on_the_results": {"notes": ["Part of Cm 6d lies far down, among the s bands, which pull its lower mark down to −11.3 eV, and can pull its centre too, which comes out at −3.32 eV, so neither is given as a value."]}, "run_times": {"this_property": ["Our DFT code, r²SCAN single point with density of states (14 atoms, 5×5×5 k-mesh, 10×10×10 k-mesh for the density of states, spin-polarised): 1.9 min on 16 vCPUs (Intel Xeon)."]}}